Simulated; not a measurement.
{"series": "added O (1 for each (1×1) cell), on bare (100) faces of the class: metallic nitride", "what_changes": "the material, and with it the slab's cell and thickness", "about": "These values are gathered from the members' own records, and the series may have further members that aren't given here. A pair of members is compared in the methods that have both. The methods disagree on it if two put it in opposite orders, each by more than any stated margin, and it's otherwise too close to tell if one is within that margin. Signs are counted likewise. A percentage is null where the mean size is within the margin. Agreement between methods doesn't show that they're right.", "quantities": [{"quantity": "the mean energy of 1/2 O₂(g) → O(surface), in eV", "methods_and_checks": [{"for": ["bare HfN(100), at 9.8 per nm²", "bare NbN(100), at 10.3 per nm²", "bare TiN(100), at 11.2 per nm²", "bare VN(100), at 11.9 per nm²", "bare ZrN(100), at 9.5 per nm²"], "about": "r²SCAN+rVV10, on the lowest structures that a search on learned potentials and DFT's relaxations found. A mean or a change counts from the starting surface. RPBE and rev-vdW-DF2 are single points on the r²SCAN+rVV10 structures and lattice, and of those only rev-vdW-DF2 has dispersion. The cell keeps the untreated lattice, so a modified layer can be strained. Energies have no zero-point, thermal or spin–orbit terms, and none is a barrier. These values haven't been checked against measurements."}, {"for": ["bare cubic TaN(100), at 10.4 per nm²"], "about": "r²SCAN+rVV10, on the lowest structures that a search on learned potentials and DFT's relaxations found. A mean or a change counts from the starting surface. RPBE and rev-vdW-DF2 are single points on the r²SCAN+rVV10 structures and lattice, and of those only rev-vdW-DF2 has dispersion. The cell keeps the untreated lattice, so a modified layer can be strained. Energies have no zero-point, thermal or spin–orbit terms, and none is a barrier. These values haven't been checked against measurements. "}], "members": [{"member": "bare HfN(100), at 9.8 per nm²", "note": "Back bonds broken in the cell: 22. Added atoms that lie beneath a neighbour: 0. Atoms other than H, N, O, S and halogens that lie over 1.2 Å from the starting places that they best match: 6 Hf (up to 4.3 Å; 3 lifted by over 1.5 Å, and at most 4.3). New bonds among the surface's own atoms: 1 Hf–N. Its own record lists a doubt.", "r²SCAN+rVV10": -4.91, "RPBE": -4.29, "rev-vdW-DF2": -4.48}, {"member": "bare NbN(100), at 10.3 per nm²", "note": "Back bonds broken in the cell: 12. Added atoms that lie beneath a neighbour: 0. Atoms other than H, N, O, S and halogens that lie over 1.2 Å from the starting places that they best match: 4 Nb (up to 2.0 Å). New bonds among the surface's own atoms: 4 Nb–N. Its own record lists a doubt.", "r²SCAN+rVV10": -3.71, "RPBE": -3.08, "rev-vdW-DF2": -3.47}, {"member": "bare TiN(100), at 11.2 per nm²", "note": "Back bonds broken in the cell: 22. Added atoms that lie beneath a neighbour: 0. Atoms other than H, N, O, S and halogens that lie over 1.2 Å from the starting places that they best match: 6 Ti (up to 4.0 Å; 3 lifted by over 1.5 Å, and at most 4.0). New bonds among the surface's own atoms: 1 Ti–N. Its own record lists a doubt.", "r²SCAN+rVV10": -3.4, "RPBE": -2.84, "rev-vdW-DF2": -3.08}, {"member": "bare VN(100), at 11.9 per nm²", "note": "Back bonds broken in the cell: 16. Added atoms that lie beneath a neighbour: 0. Atoms other than H, N, O, S and halogens that lie over 1.2 Å from the starting places that they best match: 4 V (up to 2.7 Å; 2 lifted by over 1.5 Å, and at most 1.8). Its own record lists a doubt.", "r²SCAN+rVV10": -2.95, "RPBE": -2.48, "rev-vdW-DF2": -2.74}, {"member": "bare ZrN(100), at 9.5 per nm²", "note": "Back bonds broken in the cell: 22. Added atoms that lie beneath a neighbour: 0. Atoms other than H, N, O, S and halogens that lie over 1.2 Å from the starting places that they best match: 6 Zr (up to 4.4 Å; 3 lifted by over 1.5 Å, and at most 4.4). New bonds among the surface's own atoms: 1 Zr–N. Its own record lists a doubt.", "r²SCAN+rVV10": -4.32, "RPBE": -3.75, "rev-vdW-DF2": -3.93}, {"member": "bare cubic TaN(100), at 10.4 per nm²", "note": "Back bonds broken in the cell: 20. Added atoms that lie beneath a neighbour: 0. Atoms other than H, N, O, S and halogens that lie over 1.2 Å from the starting places that they best match: 4 Ta (up to 2.3 Å; 2 lifted by over 1.5 Å, and at most 1.5). New bonds among the surface's own atoms: 4 Ta–N. Its own record lists a doubt.", "r²SCAN+rVV10": -4.56, "RPBE": -3.97, "rev-vdW-DF2": -4.21}], "agreement": {"margin": 0.03, "all methods": {"on_each_member's_sign": {"agree": 6, "disagree": 0}, "on_each_pair's_order": {"agree": 15, "disagree": 0}}, "RPBE against r²SCAN+rVV10": {"on_each_member's_sign": {"agree": 6, "disagree": 0}, "on_each_pair's_order": {"agree": 15, "disagree": 0}, "mean_difference": 0.573, "mean_absolute_difference_as_percent_of_the_mean_size": 14.4, "mean_absolute_difference_in_changes_between_members_as_percent_of_their_mean_size": 7.2}, "rev-vdW-DF2 against r²SCAN+rVV10": {"on_each_member's_sign": {"agree": 6, "disagree": 0}, "on_each_pair's_order": {"agree": 15, "disagree": 0}, "mean_difference": 0.323, "mean_absolute_difference_as_percent_of_the_mean_size": 8.1, "mean_absolute_difference_in_changes_between_members_as_percent_of_their_mean_size": 11.4}}}, {"quantity": "the change of the work function, in eV", "methods_and_checks": [{"for": ["bare HfN(100), at 9.8 per nm²", "bare NbN(100), at 10.3 per nm²", "bare TiN(100), at 11.2 per nm²", "bare VN(100), at 11.9 per nm²", "bare ZrN(100), at 9.5 per nm²"], "about": "r²SCAN+rVV10, on the lowest structures that a search on learned potentials and DFT's relaxations found. A mean or a change counts from the starting surface. RPBE and rev-vdW-DF2 are single points on the r²SCAN+rVV10 structures and lattice, and of those only rev-vdW-DF2 has dispersion. The cell keeps the untreated lattice, so a modified layer can be strained. Energies have no zero-point, thermal or spin–orbit terms, and none is a barrier. These values haven't been checked against measurements. A rebuilt layer's shift of levels depends on the structure that its search ended in, which all the methods share. In 76 such layers a second search moved it by a mean 22% (0.24 eV) in r²SCAN+rVV10, and by up to 2 eV, with a change of sign. It moved 78 plain overlayers' shifts by a mean 4%, and seven of those by 0.05 to 0.5 eV."}, {"for": ["bare cubic TaN(100), at 10.4 per nm²"], "about": "r²SCAN+rVV10, on the lowest structures that a search on learned potentials and DFT's relaxations found. A mean or a change counts from the starting surface. RPBE and rev-vdW-DF2 are single points on the r²SCAN+rVV10 structures and lattice, and of those only rev-vdW-DF2 has dispersion. The cell keeps the untreated lattice, so a modified layer can be strained. Energies have no zero-point, thermal or spin–orbit terms, and none is a barrier. These values haven't been checked against measurements. A rebuilt layer's shift of levels depends on the structure that its search ended in, which all the methods share. In 76 such layers a second search moved it by a mean 22% (0.24 eV) in r²SCAN+rVV10, and by up to 2 eV, with a change of sign. It moved 78 plain overlayers' shifts by a mean 4%, and seven of those by 0.05 to 0.5 eV."}], "members": [{"member": "bare HfN(100), at 9.8 per nm²", "note": "Its own record lists a doubt.", "r²SCAN+rVV10": 0.95, "RPBE": 1.05, "rev-vdW-DF2": 0.91}, {"member": "bare NbN(100), at 10.3 per nm²", "note": "Its own record lists a doubt.", "r²SCAN+rVV10": 2.19, "RPBE": 2.12, "rev-vdW-DF2": 1.98}, {"member": "bare TiN(100), at 11.2 per nm²", "note": "Its own record lists a doubt.", "r²SCAN+rVV10": 1.96, "RPBE": 1.93, "rev-vdW-DF2": 1.82}, {"member": "bare VN(100), at 11.9 per nm²", "note": "Its own record lists a doubt.", "r²SCAN+rVV10": 2.19, "RPBE": 1.96, "rev-vdW-DF2": 1.83}, {"member": "bare ZrN(100), at 9.5 per nm²", "note": "Its own record lists a doubt.", "r²SCAN+rVV10": 1.25, "RPBE": 1.31, "rev-vdW-DF2": 1.15}, {"member": "bare cubic TaN(100), at 10.4 per nm²", "note": "Its own record lists a doubt.", "r²SCAN+rVV10": 2.01, "RPBE": 1.92, "rev-vdW-DF2": 1.79}], "agreement": {"margin": 0.03, "all methods": {"on_each_member's_sign": {"agree": 6, "disagree": 0}, "on_each_pair's_order": {"agree": 12, "disagree": 0, "too_close_to_tell": 3}}, "RPBE against r²SCAN+rVV10": {"on_each_member's_sign": {"agree": 6, "disagree": 0}, "on_each_pair's_order": {"agree": 12, "disagree": 0, "too_close_to_tell": 3}, "mean_difference": -0.0433, "mean_absolute_difference_as_percent_of_the_mean_size": 5.5, "mean_absolute_difference_in_changes_between_members_as_percent_of_their_mean_size": 23.6}, "rev-vdW-DF2 against r²SCAN+rVV10": {"on_each_member's_sign": {"agree": 6, "disagree": 0}, "on_each_pair's_order": {"agree": 12, "disagree": 0, "too_close_to_tell": 3}, "mean_difference": -0.178, "mean_absolute_difference_as_percent_of_the_mean_size": 10.1, "mean_absolute_difference_in_changes_between_members_as_percent_of_their_mean_size": 22.4}}}]}